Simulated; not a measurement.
{"material": "P6₃/mmc CuS(0001) on R-3m RbNdO₂(0001)", "family": "metals on semiconductors and insulators", "design": {"substrate": "RbNdO2", "film": "CuS", "fit": 1}, "method": "One abrupt interface between two stoichiometric slabs in vacuum, at 0 K, with the film strained to the substrate. Indices are on the axes of each space group's standard setting. Each crystal was relaxed beforehand in r²SCAN+rVV10 in VASP. The learned potential PET-MAD ranked its faces and endings, and with D3 chose the arrangement, and but for magnetic metals and some other magnets set the film's thinning and inner displacements and each slab's far face, which DFT holds as they are. r²SCAN+rVV10 in our DFT code (PAW, 480 eV, dipole correction) relaxed up to 6 Å on each side of the interface, and the same atoms of each slab alone, for up to three pairs of endings. The values are those of the pair with the highest work of separation less the cost of its two cuts, which is the potential's less what the bare slabs gain in DFT. Band edges are those of the unstrained bulk crystals in HSE06, plus any spin–orbit shift from r²SCAN in VASP, lined up by the atoms' potentials in each slab's middle, and followed to the interface along any field there.", "check_against_measurements": {"summary": "The barriers were compared with published measurements on 249 pairs, whatever face was measured and with a pair's two barriers related by its measured gap, and were 0.45 eV off for electrons and 0.53 for holes (root mean square), with the largest misses on wide gaps. Their differences between two substrates under one metal beat predicting none, though for electrons only narrowly without the gaps of over 5 eV, but those between two metals on one substrate didn't: they were 0.44 eV off against 0.38, though 70% of those measured at 0.2 eV or more had the right sign. The works were compared with those of 62 pairs, mostly from liquid drops on ceramics or glass and then raised by 28% (the median by which the solid metals' calculated surface energies exceed their liquids' measured surface tensions), and were 0.76 J/m² too high on average, most of all on nitrides, SiC and diamond, and their differences were worse than predicting none (1.04 against 0.54 J/m²). The dipole is unchecked. Where two metals' barriers were calculated to differ by 0.65 eV or more, the measured difference was typically a third of that, so a ranking of metals is the calculation's, and may not hold in real contacts. The 25 electron barriers that were calculated at 0.6 eV or less, with 1.5 eV or more for holes, were 0.5 eV too low on average. About a fifth of the library was added after this comparison: most of its magnets, ordered alloys and semimetals, every crystal of over 24 atoms, and those with Pr, Nd or a noble gas. Eleven electron barriers with those metals, seven of them Cr's, were then 0.77 eV off, or 0.43 without Cr on BN, which was 2.2 eV too low. Three more were stopped unfinished.", "properties": {"electron barrier": {"bar": "missed, with an error in a change of substrate of 0.63 eV, against a bar of 0.40 and 1.31 for predicting no change", "least_change_taken_as_resolved": "0.65 eV"}, "hole barrier": {"bar": "missed, with an error in a change of substrate of 0.80 eV, against a bar of 0.40 and 1.71 for predicting no change", "least_change_taken_as_resolved": "0.8 eV"}}, "failed": {"a barrier's change between two metals on one substrate": "an error of 0.44 eV, against a bar of 0.40 and 0.38 for predicting no change", "work of separation": "an error in a change of 1.04 J/m², against a bar of 0.45 and 0.54 for predicting no change"}}, "known_limit": "Against measurements of liquid metals on crystals with a gap, this method's works of separation did worse than predicting no change. They are those of ideal, clean faces, and can be many times the measured ones, above all on diamond, SiC and nitrides.", "warnings": ["The 4f electrons of Nd are held in the core, as for a trivalent atom, by pslibrary's PAW files with an added f projector that was set by agreement with VASP.", "In real RbNdO₂, 4f levels can lie inside this gap, which may then be narrower by half an eV or more, and neither code has them.", "Nothing tests how far the two crystals would react in time, or whether this interface could be grown. Other faces, endings or oxygen contents can give very different values."], "caution": "Some of these results are doubtful; see the notes after them.", "substrate": {"formula": "RbNdO2", "space_group": "R-3m", "lattice_lengths_A": [3.634, 3.634, 19.558], "face": "(0001)", "cells_in_the_ending": 2, "outer_planes_before_relaxing": "Rb, O₂ at 2.1 Å", "on_the_relaxed_bare_face": "each element's outermost atom lies at a depth of 0.0 Å for Rb, 1.7 Å for O and 2.8 Å for Nd", "hse06_gap_eV": 4.79, "r2scan_rvv10_gap_without_spin_orbit_coupling_eV": 3.8, "spin_orbit_coupling_included": true, "bare_ionisation_energy_eV": 2.56, "bare_electron_affinity_eV": -2.23}, "film": {"formula": "CuS", "space_group": "P6_3/mmc", "lattice_lengths_A": [3.755, 3.755, 16.253], "face": "(0001)", "cells_in_the_ending": 1, "outer_planes_before_relaxing": "CuS, Cu at 2.3 Å", "on_the_relaxed_bare_face": "each element's outermost atom lies at a depth of 0.0 Å for Cu and 0.2 Å for S", "note": "The lattice lengths are the unstrained crystal's, and the bare levels the strained film's.", "bare_work_function_eV": 5.13}, "fit": "2 cells of CuS(0001) on 2 of RbNdO₂(0001), with [11-20] along [11-20], in 22.9 Å² and 48 atoms; the film is strained by −3.2% and −3.2% in the plane and +1.6% along its normal", "values": {"electron_barrier_eV": 4.07, "hole_barrier_eV": 0.72, "work_of_separation_J_per_m2": 0.61, "shortest_distance_across_A": 3.45, "interface_dipole_eV": 3.29}, "standard_errors": {}, "definitions": {"electron_barrier_eV": "The substrate's conduction edge less the Fermi level.", "hole_barrier_eV": "The Fermi level less the substrate's valence edge.", "work_of_separation_J_per_m2": "The energy to part the interface into two relaxed slabs, with the film still strained.", "shortest_distance_across_A": "The shortest distance between an atom of the substrate and one of the film.", "interface_dipole_eV": "How far joining raises the film's levels against the substrate's, from where a common vacuum level puts them."}, "search": ["the learned potential PET-MAD, with D3's dispersion, relaxed 32 placings of 2 pairs of endings, and has a work of separation of 1.05 J/m² for this one", "RbNdO₂(0001) is made neutral by a partly filled outer plane, and ends, before relaxing and in 2 cells of its face, in Rb, O₂ at 2.1 Å", "CuS ends, before relaxing and in one cell of its face, in CuS, Cu at 2.3 Å", "the potential has no spin, and was given La in place of Nd"], "other_endings": ["in the same DFT with CuS ending in Cu, S at 0.7 Å, S at 2.8 Å, which ranks 0.28 J/m² behind: electron barrier 4.05 eV, hole barrier 0.74 eV, dipole +1.71 eV and work of separation 0.32 J/m², with a bare work function of 3.52 eV for CuS and Cu–Rb nearest across (its joined cell's furthest atom, of Cu, moved 0.53 Å; less sure, for states deep in a bare slab's gap)"], "bonding": "shortest distance across 3.45 Å (S–Rb, the film's atom first); contacts within 1.17 times their covalent radii and 0.7 Å of both atoms' shortest: S–Rb 13.1 per nm² at 3.45–3.54 Å, Cu–Rb 13.1 per nm² at 3.84–3.92 Å", "structure": {"cell_A": [[-1.817, 3.147, 0.0], [-5.451, -3.147, 0.0], [0.0, 0.0, 50.4]], "symbols": "Rb O O Nd Nd O O Rb Rb O O Nd Nd O O Rb Rb O O Nd Nd O O Rb Cu S S Cu Cu S Cu S S Cu Cu S Cu S S Cu Cu S Cu S S Cu Cu S", "substrate_atoms": 24, "positions_from_the_learned_potential_A": [[-3.84, -0.12, 7.25], [-5.4, -1.02, 9.24], [-1.93, -1.11, 9.05], [-1.82, 1.05, 10.19], [-3.65, -2.1, 10.45], [-3.6, 0.02, 11.63], [-0.07, -0.04, 11.54], [-1.82, -1.05, 13.6], [-5.45, -1.05, 13.6], [-3.63, -2.1, 15.67], [-1.82, 1.05, 15.67], [-0.0, -0.0, 16.86], [-3.63, -0.0, 16.86], [-1.82, -1.05, 18.06], [-5.45, -1.05, 18.06], [-1.82, 1.05, 20.12], [-3.63, -2.1, 20.12], [-3.66, -0.02, 22.02], [-7.21, 0.02, 22.1], [-5.45, -1.05, 23.47], [-3.62, 2.1, 23.26], [-1.86, 1.02, 24.4], [-5.36, 1.09, 24.54], [-3.43, 0.07, 26.56], [-5.11, -0.95, 43.15], [-3.3, 0.1, 42.84], [-3.31, 0.1, 40.65], [-5.12, 1.15, 39.9], [-5.14, -0.96, 37.6], [-5.14, 1.13, 37.59], [-5.14, 1.13, 35.27], [-3.32, 0.08, 34.51], [-3.33, 0.08, 32.42], [-5.15, -0.97, 31.59], [-5.16, 1.12, 29.88], [-5.13, -0.95, 29.26], [-3.3, 2.2, 43.15], [-6.93, 0.1, 42.84], [-6.94, 0.1, 40.65], [-1.49, 1.15, 39.9], [-3.33, 2.18, 37.6], [-1.51, 1.13, 37.59], [-1.51, 1.13, 35.27], [-6.96, 0.08, 34.51], [-6.97, 0.07, 32.42], [-3.33, 2.18, 31.59], [-1.51, 1.16, 29.55], [-3.36, 2.18, 29.28]], "relaxed_positions_A": [[-3.84, -0.12, 7.25], [-5.4, -1.02, 9.24], [-1.93, -1.11, 9.05], [-1.82, 1.05, 10.19], [-3.65, -2.1, 10.45], [-3.6, 0.02, 11.63], [-0.07, -0.04, 11.54], [-1.82, -1.05, 13.6], [-5.45, -1.05, 13.6], [-3.63, -2.1, 15.67], [-1.82, 1.05, 15.67], [0.0, 0.0, 16.86], [-3.63, 0.0, 16.86], [-1.82, -1.05, 18.06], [-5.45, -1.05, 18.06], [-1.82, 1.05, 20.12], [-3.63, -2.1, 20.12], [-3.66, -0.02, 22.11], [-7.2, 0.03, 22.19], [-5.44, -1.05, 23.49], [-3.61, 2.1, 23.28], [-1.87, 1.01, 24.42], [-5.34, 1.1, 24.56], [-3.44, 0.08, 26.48], [-5.13, -0.95, 43.16], [-3.31, 0.1, 42.85], [-3.32, 0.1, 40.67], [-5.14, 1.15, 39.92], [-5.16, -0.96, 37.61], [-5.16, 1.14, 37.61], [-5.16, 1.14, 35.28], [-3.34, 0.09, 34.52], [-3.35, 0.08, 32.44], [-5.16, -0.96, 31.59], [-5.18, 1.13, 29.79], [-5.17, -0.96, 29.28], [-3.32, 2.2, 43.16], [-6.95, 0.1, 42.85], [-6.96, 0.1, 40.67], [-1.51, 1.15, 39.92], [-3.35, 2.18, 37.61], [-1.53, 1.14, 37.61], [-1.52, 1.14, 35.28], [-6.97, 0.09, 34.52], [-6.98, 0.08, 32.44], [-3.34, 2.18, 31.59], [-1.53, 1.14, 29.64], [-3.37, 2.18, 29.28]], "largest_force_eV_per_A": 0.039}, "notes_on_the_results": {"warnings": ["Alone, the slab of RbNdO₂ has states deep in its gap, as a face that isn't fully reconstructed does. Its bare levels, the dipole and the work may therefore be far from a real surface's, and so may the line-up where the crystals hardly bond."]}, "run_times": ["structure search with the learned potential PET-MAD and D3 (48 atoms): 106 s on 16 vCPUs (Intel Xeon).", "r²SCAN+rVV10 potentials and edges of a bulk crystal in our DFT code (4 atoms): 4 s on 16 vCPUs (AMD EPYC).", "HSE06 band edges of a bulk crystal in our DFT code (4 atoms): 22 s on 16 vCPUs (AMD EPYC).", "r²SCAN+rVV10 relaxation of a slab in our DFT code, 5 runs (24 to 48 atoms): 46 to 294 s each on 16 vCPUs (Intel Xeon).", "r²SCAN+rVV10 single point of a slab in our DFT code, 5 runs (24 to 48 atoms): 38 to 478 s each on 16 vCPUs (Intel Xeon)."]}